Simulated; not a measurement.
{"series": "Adsorption of compounds of Co on hydroxylated anatase TiO₂(001), with 4.7 terminal OH per nm²", "what_changes": "the ligands", "about": "These values are gathered from the members' own records, and the series may have further members that aren't given here. A pair of members is compared in the methods that have both. The methods disagree on it if two put it in opposite orders, each by more than any stated margin, and it's otherwise too close to tell if one is within that margin. Signs are counted likewise. A percentage is null where the mean size is within the margin. Agreement between methods doesn't show that they're right.", "quantities": [{"quantity": "adsorption energy, in eV", "methods_and_checks": ["Plane-wave PAW DFT, with one adsorbate in a periodic slab's cell. A learned potential proposed the poses, r²SCAN+rVV10 relaxed the best, and the other functionals took its lowest structure, which they relaxed again on metals and left as it was elsewhere, so another form may be lower in them. Each value is for the lowest structure found in which the adsorbate stays whole, counted from the clean slab and the free adsorbate, and is negative for binding. A member that reacted in every start, or in effect in its lowest structure, is missing. Reactions weren't searched for and no barrier was calculated, so a member with no remark on a lower product may be only metastable too. Members can also differ in their cell, as each one's coverage shows, and unlike surfaces in their slab's thickness and in how fully they're ended."], "members": [{"member": "Co(CO)3(NO)", "note": "0.8 per nm²; hydrogen-bonded; its class is unchecked against measurements", "r²SCAN+rVV10": -0.59, "rev-vdW-DF2": -0.44, "RPBE-D3": -0.55, "HSE06-D3": -0.67, "ωB97M-V": -0.59}, {"member": "CoCp(CO)2", "note": "0.8 per nm²; hydrogen-bonded; its class is unchecked against measurements", "r²SCAN+rVV10": -0.81, "rev-vdW-DF2": -0.64, "RPBE-D3": -0.77, "HSE06-D3": -0.89, "ωB97M-V": -0.8}, {"member": "CoCp2", "note": "0.8 per nm²; no bond to the surface; its class is unchecked against measurements; its own record has a doubt", "r²SCAN+rVV10": -1.24, "rev-vdW-DF2": -1.28, "RPBE-D3": -1.41, "HSE06-D3": -0.8}], "agreement": {"margin": 0.05, "all methods": {"on_each_member's_sign": {"agree": 3, "disagree": 0}, "on_each_pair's_order": {"agree": 2, "disagree": 1}}, "rev-vdW-DF2 against r²SCAN+rVV10": {"on_each_member's_sign": {"agree": 3, "disagree": 0}, "on_each_pair's_order": {"agree": 3, "disagree": 0}, "mean_difference": 0.0933, "mean_absolute_difference_as_percent_of_the_mean_size": 13.6, "mean_absolute_difference_in_changes_between_members_as_percent_of_their_mean_size": 32.3}, "RPBE-D3 against r²SCAN+rVV10": {"on_each_member's_sign": {"agree": 3, "disagree": 0}, "on_each_pair's_order": {"agree": 3, "disagree": 0}, "mean_difference": -0.03, "mean_absolute_difference_as_percent_of_the_mean_size": 9.5, "mean_absolute_difference_in_changes_between_members_as_percent_of_their_mean_size": 32.3}, "HSE06-D3 against r²SCAN+rVV10": {"on_each_member's_sign": {"agree": 3, "disagree": 0}, "on_each_pair's_order": {"agree": 2, "disagree": 1}, "mean_difference": 0.0933, "mean_absolute_difference_as_percent_of_the_mean_size": 22.7, "mean_absolute_difference_in_changes_between_members_as_percent_of_their_mean_size": 80.0}, "ωB97M-V against r²SCAN+rVV10": {"on_each_member's_sign": {"agree": 2, "disagree": 0}, "on_each_pair's_order": {"agree": 1, "disagree": 0}, "mean_difference": 0.005, "mean_absolute_difference_as_percent_of_the_mean_size": 0.7, "mean_absolute_difference_in_changes_between_members_as_percent_of_their_mean_size": 4.5}}}]}